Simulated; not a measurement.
{"material": "A monolayer of AgSbP₂S₆, of CuInP₂S₆'s type, with 180° walls", "method": "Plane-wave PAW DFT in VASP, with static nuclei and no spin or spin–orbit coupling, for a free-standing layer. The layer's type of structure is assumed, and it may never have been made in that form. Stripes of the two polarities, with two uncharged walls along the first lattice vector, are relaxed in PBEsol and LDA, each on its own uniform layer's lattice, at 400 eV and 5×2 k-points in the wider cell. The starts aren't shaken, so a wall may be at a minimum or at the top of its barrier to motion, and no reconstruction was searched for. The FFT grids are set by hand, so that compared runs share them, and VASP warns wherever one is under its accurate size.", "definitions": "The cell is hexagonal, with 10 atoms. The polar shift is the height of the mobile ion (Cu or Ag) over the middle of the chalcogens' two planes. A wall's energy is half the stripes' over the uniform layer's in the same cell, per length, and is negative if stripes are preferred. The stripes' stray fields and the layer's bending add to it, so it goes on changing with their width. It's a lone wall's only where the stripes reach nearly the whole uniform shift. Its width is twice the uniform shift over the steepest gradient between rows, and so can't be much under their spacing.", "known_errors": ["These walls weren't checked against measurements. Their energy follows the depth of the polar well, which differs widely between the methods."], "doubts": ["Some of these results are doubtful; see the notes after them."], "walls that start between two rows of mobile ions, in a period of 2 cells": {"they_relax_to_another_form": {"change": "The layer buckles, and mobile ions leave their usual sites or the other metal gains a seventh neighbour.", "its_energy_over_the_uniform_layer's_meV_per_cell": {"PBEsol": -22.4, "LDA": -30.8}}}, "walls that start between two rows of mobile ions, in a period of 4 cells": {"they_relax_to_another_form": {"change": "The layer buckles, and mobile ions leave their usual sites or the other metal gains a seventh neighbour.", "its_energy_over_the_uniform_layer's_meV_per_cell": {"PBEsol": -17.6, "LDA": -26.3}}}, "notes_on_the_results": {"doubts": ["In PBEsol and LDA the wider stripes relax to another form, so no wall is given for those.", "No result for r²SCAN+rVV10: The layer has no polar well, and so no wall."]}, "run_times": ["r²SCAN+rVV10 relaxation in VASP, 3 runs (10 atoms): 264 to 1,828 s each on 16 vCPUs (AMD EPYC).", "r²SCAN+rVV10 relaxation in VASP (10 atoms): 144 s on 8 vCPUs (Intel Xeon).", "PBEsol relaxation in VASP (10 atoms): 1,533 s on 8 vCPUs (Intel Xeon).", "PBEsol relaxation in VASP, 4 runs (10 to 20 atoms): 130 to 1,878 s each on 16 vCPUs (AMD EPYC, Intel Xeon).", "PBEsol relaxation in VASP, 6 runs (40 atoms): 189 to 2,367 s each on 32 vCPUs (AMD EPYC, Intel Xeon).", "LDA relaxation in VASP (10 atoms): 1,283 s on 8 vCPUs (Intel Xeon).", "LDA relaxation in VASP, 4 runs (10 to 20 atoms): 116 to 1,824 s each on 16 vCPUs (AMD EPYC, Intel Xeon).", "LDA relaxation in VASP, 5 runs (40 atoms): 184 to 2,054 s each on 32 vCPUs (AMD EPYC, Intel Xeon)."]}